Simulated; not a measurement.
{"property": "ideal shear strength", "host": "VN", "host_structure": "rock-salt", "load": "shear on (1 1 1) along [1 1 -2]", "series": ["Ideal strengths of rock-salt VN", "The ideal strength of rock-salt crystals in shear on (1 1 1) along [1 1 -2]"], "definition": "The crystal's (1 1 1) planes, whose normal is z, are sheared evenly towards [1 1 -2], which is x, with its atoms and the other five stresses relaxed. The ideal strength is the first peak of the true stress against the engineering strain, along a path that keeps the cell's periodicity and the symmetry that the load leaves. It is an upper bound for a crystal with no defects, and real ones usually fail far below it.", "method": "r²SCAN, PBEsol and RPBE each relaxed the crystal and followed its own path, in VASP 6.6.1 (a patched build), in a cell of 2 atoms with 9,261 k-points and Methfessel–Paxton smearing of 0.2 eV. All values are from plane waves to 600 eV and the PAW datasets V_sv_GW and N_GW_new. Stresses were corrected for the basis's Pulay stress. An optimiser of ours relaxed whatever the load's symmetry leaves free, until what was left should change the stress by about 1% or 0.02 GPa, though a point, even the peak, can be some 6% high where the crystal is about to give way. The highest point was then nudged, within that symmetry, and relaxed again more tightly. A fall of under 2% or 0.12 GPa isn't counted as a peak. The peak is the highest calculated point, so its strain can be off by half a step, and its stress can be about 2% low. The runs had no spin, and at the highest stress a start from parallel moments found no lower state. There is no spin–orbit coupling, zero-point motion or temperature.", "known_errors": "On the cases calculated so far, the main method missed its check against published measurements, most of them taken from abstracts or at second hand: a crystal's lowest limit in shear differed from the stress at an indenter's first pop-in by 38% (1.9 GPa) at the median of 22 crystals, and was the higher in 12, and the order was right in 83% of the pairs whose measurements differ by over 30%. In a sample of cases, a finer k-mesh with less smearing moved most peaks by under 1%, but several metals' by up to 7%. Where a curve pauses, the mesh can also decide whether that pause counts as the first peak, and so change the value severalfold. Single points in a second code, our DFT code, on the same structures gave most peak stresses within 2%, and all over 1 GPa within 6%. A metal's first slope is less certain than its peak. ", "doubts": ["Some of these results are doubtful; see the notes after them."], "peak_stress_GPa": {"r2SCAN": 51.5, "PBEsol": 53.1, "RPBE": 42.4}, "agreement": "The methods span 10.7 GPa, or 22% of their mean size.", "strain_at_the_peak_percent": {"r2SCAN": 49.0, "PBEsol": 49.0, "RPBE": 49.0}, "how_the_path_ends": {"r2SCAN, PBEsol and RPBE": "The stress passes through a smooth peak."}, "earlier_instability": "Whether a distortion that the path forbids sets in earlier wasn't tested.", "peak_stress_over_modulus_under_this_load_r2SCAN": 0.26, "unstrained_crystal": {"space_group": "Fm-3m (225)", "conventional_cell_to_which_the_indices_refer": {"r2SCAN": {"a_ang": 4.099}, "PBEsol": {"a_ang": 4.073}, "RPBE": {"a_ang": 4.141}}, "modulus_under_this_load_from_the_elastic_constants_r2SCAN_GPa": 198, "the_same_from_a_parabola_through_the_path's_first_three_points_r2SCAN_GPa": 199, "structure_r2SCAN": {"cell_ang": [[-0.837, 1.449, 2.367], [-0.837, -1.449, 2.367], [1.674, 0.0, 2.367]], "atoms_ang": ["V 0.000 0.000 0.000", "N 0.000 0.000 3.550"]}}, "path_r2SCAN": {"columns": ["strain_percent", "stress_GPa", "energy_meV_per_atom", "volume_change_percent", "strain_along_z_percent", "the_V–N_bond_that_stretches_most_ang"], "rows": ["0.0 | 0.0 | 0.0 | 0.0 | 0.0 | 2.05", "1.4 | 2.75 | 1.0 | 0.0 | 0.0 | 2.055", "3.5 | 6.74 | 6.4 | 0.1 | 0.2 | 2.064", "7.0 | 12.7 | 24.7 | 0.3 | 0.7 | 2.08", "10.5 | 16.0 | 51.6 | 0.6 | 1.8 | 2.096", "14.0 | 18.4 | 82.6 | 0.9 | 3.3 | 2.112", "17.5 | 22.6 | 119.3 | 1.4 | 4.4 | 2.133", "21.0 | 27.5 | 164.0 | 2.1 | 5.4 | 2.156", "24.5 | 32.5 | 217.4 | 3.0 | 6.4 | 2.182", "28.0 | 37.1 | 278.9 | 4.2 | 7.5 | 2.211", "31.5 | 40.7 | 347.5 | 5.5 | 8.8 | 2.243", "35.0 | 44.1 | 422.5 | 7.2 | 10.2 | 2.277", "38.5 | 46.7 | 502.5 | 9.0 | 11.7 | 2.312", "42.0 | 48.9 | 587.5 | 11.1 | 13.2 | 2.349", "45.5 | 50.4 | 676.2 | 13.3 | 15.0 | 2.389", "49.0 | 51.5 | 769.5 | 15.7 | 16.9 | 2.429", "52.5 | 51.3 | 864.2 | 18.3 | 19.0 | 2.471", "56.0 | 50.5 | 962.3 | 21.0 | 21.5 | 2.515", "59.5 | 48.9 | 1062.2 | 23.6 | 24.2 | 2.56"]}, "path_PBEsol_strain_percent_and_stress_GPa": "0.0 0.0; 1.4 2.81; 3.5 6.9; 7.0 13.1; 10.5 17.2; 14.0 20.5; 17.5 24.9; 21.0 30.1; 24.5 35.1; 28.0 39.6; 31.5 43.5; 35.0 46.6; 38.5 49.3; 42.0 51.2; 45.5 52.6; 49.0 53.1; 52.5 52.9; 56.0 52.0; 59.5 50.0", "path_RPBE_strain_percent_and_stress_GPa": "0.0 0.0; 1.4 2.39; 3.5 5.89; 7.0 11.2; 10.5 14.7; 14.0 17.3; 17.5 20.8; 21.0 24.9; 24.5 28.8; 28.0 32.3; 31.5 35.2; 35.0 37.6; 38.5 39.5; 42.0 41.0; 45.5 41.9; 49.0 42.4; 52.5 42.1; 56.0 41.5", "at_the_highest_stress_r2SCAN": {"space_group": "C2/m (12)", "stresses_xx_yy_zz_yz_xz_xy_GPa_tension_positive": [-0.05, -0.07, -0.08, 0.0, 51.5, 0.0], "bonds_in_the_cell_with_their_lengths_unstrained_and_here_ang": ["4 V–N: 2.05 to 2.43", "2 V–N: 2.05 to 1.82"], "structure": {"cell_ang": [[0.276, 1.358, 2.767], [0.276, -1.358, 2.767], [2.927, 0.0, 2.767]], "atoms_ang": ["V 0.000 0.000 0.000", "N 1.740 0.000 4.150"]}}, "notes_on_the_results": {"doubts": ["In r²SCAN this structure is unstable, or nearly so, even with no load: its lowest phonon is 8.68i THz at q = (1, 0, 0), and its stiffness's least eigenvalue 149 GPa. So the values are those of a crystal that may distort only as far as its cell and symmetry allow.", "The peak is far out, so a distortion that the path forbids may well set in much earlier."]}, "run_times": ["r²SCAN relaxation of the crystal, in VASP (2 atoms): 240 s on 16 vCPUs (AMD EPYC).", "r²SCAN relaxations along the path, in VASP, 3 runs (2 atoms): 1,202 to 1,589 s each on 16 vCPUs (AMD EPYC, Intel Xeon).", "r²SCAN single point at the peak, and a trial of moments, in VASP (2 atoms): 569 s on 16 vCPUs (AMD EPYC).", "r²SCAN phonons and stiffness of the unstrained crystal, in VASP (32 atoms): 2,431 s on 32 vCPUs (AMD EPYC).", "PBEsol relaxation of the crystal, in VASP (2 atoms): 30 s on 16 vCPUs (AMD EPYC).", "PBEsol relaxations along the path, in VASP, 2 runs (2 atoms): 245 to 1,232 s each on 16 vCPUs (AMD EPYC, Intel Xeon).", "RPBE relaxation of the crystal, in VASP (2 atoms): 35 s on 16 vCPUs (Intel Xeon).", "RPBE relaxations along the path, in VASP (2 atoms): 1,289 s on 16 vCPUs (Intel Xeon)."]}